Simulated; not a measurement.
{"formula": "MnRu5Al6", "space_group": "Immm", "property": "orbital make-up of the electronic states", "method": {"name": "r²SCAN, with Löwdin's projections of the states", "program": "our DFT code", "known_error": "In our tests on 61 crystals, our DFT code and VASP agreed within 0.05 eV on a centre and 1 point on a share nine times in ten, but another choice of orbitals often changes a share by 10 to 60% of itself, and typically moves a centre by 0.1 eV, or by 0.3 for an early metal's d and 0.7 for a metal's p."}, "notes": ["Our DFT code projects the states on free atoms' orbitals, made orthogonal by Löwdin's method, and our own script averages over energy, so counts and shares are approximate.", "A shell's centre is the mean energy of the middle 80% of its filled states, over all its element's atoms, and its marks are the means around their 10% and 90% points. Its count includes its share of the bonds, so a formally empty shell has one too.", "Energies are from the Fermi level, and states are counted down to −12 eV, or −17 for Al 3p. A shell may have gaps between its marks, so its centre is a mean and needn't be a level. Weight in a distant band can pull a mark far out, and the centre too.", "Densities of states are of both spins, and are converged to about 5%, except beside narrow peaks and in dips. Those at the Fermi level are averaged over about 0.1 eV, so beside a steep edge they take in its tail.", "The rest of the states lies in shells that aren't named, such as most elements' outer s, or in no orbital, as between the atoms. Most metals' empty p shells aren't projected on, so their neighbours' counts and shares take in part of that weight.", "The remaining notes are on the crystal's structure and ground state.", "r²SCAN can give a metal moments that are too large, or that the real one lacks, and can choose the wrong order."], "values": {"filled_shells": {"Mn 3d": {"electrons_per_atom": 5.6, "centre_eV": -2.84, "lower_mark_eV": -4.6, "upper_mark_eV": -1.1}, "Ru 4d": {"electrons_per_atom": 7.7, "centre_eV": -2.18, "lower_mark_eV": -4.9, "upper_mark_eV": -0.6}, "Al 3p": {"electrons_per_atom": 2.0, "centre_eV": -3.77, "lower_mark_eV": -7.2, "upper_mark_eV": -1.0}}, "states_at_the_fermi_level_per_eV_per_atom": 0.28, "mean_states_per_eV_per_atom_in_ranges_from_the_fermi_level": {"−1.5 to 0 eV": 1.06, "−0.3 to 0 eV": 0.44, "0 to 0.3 eV": 0.24, "0 to 1.5 eV": 0.27}, "shares_at_the_fermi_level_percent": {"Ru 4d": 60, "Al 3p": 23, "Mn 3d": 8, "the rest": 10}, "states_at_the_fermi_level_per_eV_per_atom_of_its_element": {"Mn 3d": 0.26, "Ru 4d": 0.4, "Al 3p": 0.13}}, "structure": {"cell": {"a": 4.214, "b": 6.061, "c": 12.595}, "sites": [["Mn", "2a", 0, 0, 0], ["Ru", "2d", 0.5, 0, 0.5], ["Ru", "4i", 0, 0, 0.3305], ["Ru", "4j", 0.5, 0, 0.152], ["Al", "4h", 0, 0.2261, 0.5], ["Al", "8l", 0, 0.262, 0.1731]], "relaxed_in": "r²SCAN", "starting_structure": "a guess, made by putting other elements into another crystal's structure, and relaxing or resizing it with learned potentials"}, "ground_state": {"method": "r²SCAN", "program": "our DFT code", "energy_above_hull_meV_per_atom": 0, "magnetic_order": "antiferromagnetic"}, "notes_on_the_results": {"notes": ["Within 1.5 eV of the Fermi level the density of states, per eV and atom and averaged over about 0.1 eV, is highest (1.47) at −1.25 eV. It stays above half of that from −2.58 to −0.33 eV, which reaches beyond those 1.5 eV. Within 1.5 eV of the Fermi level it is lowest (0.16) at +1.05 eV."]}, "run_times": {"this_property": ["Our DFT code, r²SCAN single point with density of states (24 atoms, 180 k-points, 1,210-point k-mesh for the density of states, spin-polarised): 2.0 min on 16 vCPUs (AMD EPYC)."]}}